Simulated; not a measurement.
{"formula": "CsCmTe2", "space_group": "R-3m", "property": "Bader charges", "method": {"name": "r²SCAN+rVV10, with Bader's analysis of the density", "program": "our DFT code", "known_error": "In our tests on over 100 crystals, our DFT code's and VASP's mean charges of an element differed by 0.01 e in the median, and by about 0.3 e at most, in perchlorates, where our DFT code's match a calculation with all the electrons."}, "notes": ["A Bader charge is not an oxidation state: in a salt it's usually smaller, and in an alloy it also counts how the atoms share the space.", "Our own script averages the atoms' charges, and gives any maximum of the density on a bond between two like atoms of a non-metal or metalloid to those atoms.", "The values leave out spin–orbit coupling.", "The remaining notes are on the crystal's structure and ground state.", "Nearly all the compounds of Cm from which the hull is built are copies of like elements' compounds, so a missing competing phase is likelier than usual.", "The gap in r²SCAN+rVV10 is typically 20 to 30% too narrow, by our tests.", "With spin–orbit coupling a gap in r²SCAN+rVV10 is usually too narrow, so it needn't be nearer the real one than the gap without.", "r²SCAN+rVV10 can choose the wrong magnetic order, or give one to a crystal that really has none."], "values": {"mean_charges_e": {"Cs": 0.76, "Cm": 1.67, "Te": -1.21}, "mean_basin_volumes_Å3": {"Cs": 40.3, "Cm": 22.5, "Te": 49.0}}, "structure": {"cell": {"a": 4.579, "c": 26.592}, "sites": [["Cs", "3a", 0, 0, 0], ["Cm", "3b", 0, 0, 0.5], ["Te", "6c", 0, 0, 0.2314]], "relaxed_in": "r²SCAN+rVV10", "starting_structure": "a guess, made by putting other elements into another crystal's structure, with its cell estimated from like compounds, by learned potentials and a fit to DFT's volumes"}, "ground_state": {"method": "r²SCAN+rVV10", "program": "our DFT code", "energy_above_hull_meV_per_atom": 0, "magnetic_order": "antiferromagnetic"}, "run_times": {"this_property": ["Our DFT code, r²SCAN+rVV10 single point with Bader charges (8 atoms, 128 k-points, spin-polarised): 35 s on 16 vCPUs (Intel Xeon)."]}}